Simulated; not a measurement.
{"property": "energy of slip along a plane", "host": "Os", "host_structure": "hcp", "slip": "slip by 1/3[1 -1 0 0] on (0 0 0 1)", "condition": "−2% of biaxial strain", "series": ["The slip by 1/3[1 -1 0 0] on (0 0 0 1) in hcp Os, by biaxial strain"], "definition": "It's the generalised stacking-fault energy: the excess over the perfect crystal, for each unit of area, as the crystal above a plane slips on that below. Its highest value is the unstable fault energy, and isn't a dislocation's Peierls barrier. On the straight path the atoms and the cell relax only along the normal. No atom relaxes along the vector, and the plane keeps its smallest cell, so a lower route may exist. The strain lies in the fault's plane, and the crystal is free along the normal.", "method": "r²SCAN, with plane waves and PAW, in a leaning periodic cell of 10 atoms with no vacuum, and one slip plane in its 22 Å. The learned potential PET-MAD mapped 77 shifts, up to 0.6 Å to either side of the straight path, in the unstrained neutral crystal. It found no route over 4% lower, and r²SCAN's top fell by under 2% when it was shaken and freed sideways. The plane waves faded out smoothly about a cutoff of 540 eV, with Gaussian smearing of 0.2 eV, and energies are taken to zero width. It was relaxed on 17×17×2 k-points, and its energy is on 32×32×4. The DFT code's search for lower electronic states ran on each final structure, and included magnetic ones. PBEsol, RPBE and LDA repeated the highest points and the end as single points on r²SCAN's structures, at 330, 330 and 330 eV. The structures were scaled by 0.997 for PBEsol, 1.010 for RPBE and 0.992 for LDA, which brings the pure host to that functional's own volume. There is no spin–orbit coupling, and no vibration or temperature. Neighbours are listed out to 3.26 Å, or to 1.22 times the nearest one's distance if that is more.", "known_errors": "The energy of slip hasn't been checked against measurements. Cells half as long again moved six curves' tops by 0.3% on average. A search on a wider grid, with about four times the points, found no lower unbroken path for any of 20 curves drawn at random. The effect of strain or of carriers hasn't been checked against measurements.", "geometry_r2SCAN": {"vector_in_the_printed_cells_ang": [0.0, 1.549, 0.0], "its_length_ang": 1.549, "gap_between_the_atomic_planes_ang": 2.181}, "straight_path": {"highest_energy_mJ_per_m2": {"r2SCAN": 1319, "PBEsol": 1310, "RPBE": 1187, "LDA": 1334}, "agreement": "The methods agree on the sign. They span 147, or 11% of their mean size.", "its_share_of_the_vector": 0.54, "steepest_slope_r2SCAN_GPa": 25.63, "curve_r2SCAN": {"share_of_the_vector": [0.1, 0.2, 0.3, 0.4, 0.5, 0.54, 0.6, 0.7, 0.8, 0.9, 1.0], "energy_mJ_per_m2": [141, 484, 870, 1164, 1306, 1319, 1295, 1167, 976, 801, 728], "restoring_stress_GPa": [17.02, 25.06, 22.8, 14.16, 3.92, 0.11, -5.0, -11.08, -12.84, -8.82, 0.0], "expansion_along_the_normal_ang": [0.01, 0.03, 0.07, 0.1, 0.12, 0.13, 0.13, 0.12, 0.1, 0.09, 0.08], "shortest_distance_across_the_plane_ang": ["Os–Os 2.65", "Os–Os 2.65", "Os–Os 2.67", "Os–Os 2.70", "Os–Os 2.72", "Os–Os 2.72", "Os–Os 2.73", "Os–Os 2.72", "Os–Os 2.71", "Os–Os 2.72", "Os–Os 2.75"]}, "at_the_highest_point_r2SCAN": {"on_the_coarser_mesh_mJ_per_m2": 1297, "nearest_inequivalent_atoms": [{"element": "Os", "height_ang": -3.33, "neighbours_ang": "3 Os at 2.648, 3 Os at 2.669, 6 Os at 2.683", "bader_charge_e": 0.03}, {"element": "Os", "height_ang": -1.19, "neighbours_ang": "3 Os at 2.648, 6 Os at 2.683, 2 Os at 2.725", "bader_charge_e": -0.02}], "cell_ang": [[2.683, 0.0, 0.0], [1.342, 2.324, 0.0], [0.0, 0.837, 21.942]], "atoms_ang": ["Os 1.342 0.775 1.011", "Os 2.683 1.549 3.207", "Os 1.342 0.775 5.380", "Os 2.683 1.549 7.528", "Os 1.342 1.611 9.899", "Os 2.683 2.386 12.046", "Os 1.342 1.611 14.219", "Os 2.683 2.386 16.415", "Os 1.342 1.611 18.597", "Os 2.683 2.386 20.772"]}}, "energy_at_the_straight_path's_end_mJ_per_m2": {"r2SCAN": 728, "PBEsol": 697, "RPBE": 645, "LDA": 708}, "perfect_crystal_r2SCAN": {"space_group": "P6_3/mmc (194)", "unstrained_cell_to_which_the_indices_refer": {"a_ang": 2.738, "b_ang": 2.738, "c_ang": 4.318, "alpha": 90.0, "beta": 90.0, "gamma": 120.0}, "bulk_modulus_at_fixed_shape_and_sites_GPa": 427, "stress_xx_yy_zz_GPa_tension_positive": [-20.3, -20.3, 0.0], "atoms": [{"element": "Os", "neighbours_ang": "6 Os at 2.676, 6 Os at 2.683", "bader_charge_e": 0.0}]}, "run_times": ["r²SCAN relaxation of the perfect crystal, in the DFT code (2 atoms): 24 s on 8 vCPUs (AMD EPYC).", "a search of paths of slip on the learned potential PET-MAD (6 atoms): 15 s on 16 vCPUs (AMD EPYC).", "r²SCAN single points of the perfect crystal, in the DFT code (10 atoms): 184 s on 8 vCPUs (Intel Xeon).", "r²SCAN relaxations and single points along a slip, in the DFT code, 2 runs (10 atoms): 587 to 2,920 s each on 16 vCPUs (AMD EPYC 9755, Intel Xeon).", "r²SCAN relaxations and single points along a slip, in the DFT code, in which at least one calculation stopped for want of memory (10 atoms): 1,070 s on 16 vCPUs (Intel Xeon).", "PBEsol search for the perfect crystal's volume, in the DFT code (2 atoms): 12 s on 8 vCPUs (AMD EPYC).", "PBEsol single points on r²SCAN's structures, in the DFT code (10 atoms): 118 s on 16 vCPUs (Intel Xeon 6975P-C).", "RPBE search for the perfect crystal's volume, in the DFT code (2 atoms): 15 s on 8 vCPUs (AMD EPYC).", "RPBE single points on r²SCAN's structures, in the DFT code (10 atoms): 128 s on 16 vCPUs (Intel Xeon).", "LDA search for the perfect crystal's volume, in the DFT code (2 atoms): 12 s on 8 vCPUs (AMD EPYC).", "LDA single points on r²SCAN's structures, in the DFT code (10 atoms): 170 s on 16 vCPUs (AMD EPYC)."]}